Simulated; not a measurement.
{"property": "nucleation of a metal on a surface: a small cluster, flat against heaped", "metal": "Fe", "atoms": 4, "substrate": "a free monolayer of MoS₂, with one top S in 16 missing", "series": ["Fe clusters on a free monolayer of MoS₂, with one top S in 16 missing, by the number of atoms", "Clusters of 4 atoms on a free monolayer of MoS₂, with one top S in 16 missing, by the metal", "Clusters of 4 Fe atoms, by the substrate"], "slab": "The sheet has the bulk crystal's lattice, and one atom is held so that it can't drift. Its cell has 47 atoms.", "method": "Plane-wave PAW DFT in our DFT code, with a dipole correction, a 2×2 k-mesh and 0.03 eV of Gaussian smearing, from which the energies are extrapolated to none. r²SCAN+rVV10 (cutoff 510 eV) chose the structures. PBEsol (420 eV) and rev-vdW-DF2 (420 eV) relaxed those again wherever they give a value, with no wider search. All are on r²SCAN+rVV10's lattice. HSE06+D3(BJ) (420 eV) gives single points on r²SCAN+rVV10's structures. r²SCAN+rVV10 in VASP (600 eV) gives single points on r²SCAN+rVV10's structures, for which two starts of the spins were tried. In our DFT code each final energy had a search for lower electronic states with collinear spins, which doesn't try every magnetic order. There is no spin–orbit, zero-point or thermal term, and no vibrations were calculated. The free atom is in each method's lowest state, which needn't be the real atom's.", "search": "The learned potentials PET-MAD-S v1.6.0 and PET-OMat-S v1.0.0 (with D3) and a third one relaxed 490 random, grown and altered starts, and any that split or came within 4.3 Å of its periodic image was dropped. r²SCAN+rVV10 at 450 eV on a 1×1 k-mesh shifted off Γ began to relax 20 of their low structures, and went on with 8, of which 3 had the full settings. A potential also chose some of the relaxations' steps, but every structure here ends on DFT's own forces (at most 0.06 eV/Å, or 0.08 in the other relaxed methods).", "definitions": "A cluster is heaped if an atom sits on top of others, or stands over 1.2 Å above one and clearly further from the slab, so an upright one counts. Any other is called flat, and can be tilted, puckered or even three-dimensional. Either may be a saddle. One under which a bond of the slab has parted counts apart, as reacted. Reactions, alloying and defects weren't searched for. But for their difference, the energies are of the lower of flat and heaped, and a positive binding is a gain.", "known_errors": "This method missed our own marks against measurements. In r²SCAN+rVV10, dimers' binding on metals had a median error of 47% (0.09 eV; always guessing the measured median gives 34%), too strong in 6 of 14, with the right sign in 10 of 11 changes over 0.1 eV. Lone atoms' binding, nearly all on metals, had a median error of 26% (0.53 eV; always guessing the measured median gives 15%), too strong in 21 of 26, with the right sign in 48 of 62 changes over 0.1 eV. Whether the flat cluster of six is the lower gave the observed wetting in 50 of 59 pairs, and wrongly said 'wets' in 9 and 'does not wet' in 0, while guessing that metals alone are wetted gets 50. No nitride, silica or passivated face was among these. A search of twice the effort from another seed, on 25 random pairs of this sort, ended over 0.1 eV lower for 8 of 129 structures and as much higher for 1 (by at most 1.2 eV, or 11% of that one's binding against free atoms). It found 6 forms that the first hadn't, and missed 3. With a denser mesh (and a metal one layer thicker) or a wider sheet, the binding per atom of 12 clusters of four against free atoms moved by at most 0.09 eV (2%). Heaped less flat moved by at most 0.11 eV (10% of its mean size), but for one case whose new search missed the lowest heap, by 2.0 eV.", "doubts": ["The lone adatom sits in the cell's one vacancy, so a binding against lone adatoms or smaller clusters sets one cluster on one vacancy against parts that each have their own. It's far weaker than the binding of an atom that arrives over the perfect sheet, and a negative value doesn't mean that the atoms repel.", "Some of these results are doubtful; see the notes after them."], "note": "Its flat form's atoms differ in height by 1.2 Å, so that form isn't a level layer.", "energies_eV": {"heaped less flat, for the whole cluster (positive if flat is lower)": {"r²SCAN+rVV10": -0.33, "PBEsol": -0.46, "rev-vdW-DF2": -0.53, "HSE06+D3(BJ)": -0.22, "r²SCAN+rVV10 in VASP": -0.34}, "binding per atom, against lone adatoms": {"r²SCAN+rVV10": -0.37, "PBEsol": -0.06, "rev-vdW-DF2": -0.16, "HSE06+D3(BJ)": -0.95}, "binding of the last atom, against a lone adatom": {"r²SCAN+rVV10": -0.21, "PBEsol": -0.26, "rev-vdW-DF2": -0.01}, "energy per atom over the bulk metal": {"r²SCAN+rVV10": 1.49, "PBEsol": 1.49, "rev-vdW-DF2": 1.44}, "binding per atom, against free atoms": {"r²SCAN+rVV10": 3.4, "PBEsol": 4.16, "rev-vdW-DF2": 3.59, "HSE06+D3(BJ)": 2.65, "r²SCAN+rVV10 in VASP": 3.43}, "binding against two clusters, of 2 and 2 atoms": {"r²SCAN+rVV10": 0.71, "PBEsol": 0.51, "rev-vdW-DF2": 0.56, "HSE06+D3(BJ)": -0.04}}, "agreement_on_the_sign": {"heaped less flat, for the whole cluster (positive if flat is lower)": "all 4 methods agree", "binding per atom, against lone adatoms": "all 4 methods agree"}, "reacted_over_the_lowest_intact_in_r²SCAN+rVV10_eV": -1.22, "structures_in_r²SCAN+rVV10": {"surface_cell_ang": [[12.69, 0.0], [-6.35, 10.99]], "flat": {"shape": "planar", "raised_atoms": 0, "distances_between_neighbours_ang": [2.28, 2.29, 2.37, 2.37, 2.42], "each_atom's_nearest_in_the_slab_ang": ["S 2.25, S 2.52", "Mo 2.48, S 2.62, S 2.66, Mo 2.75, Mo 2.84", "S 2.26, S 2.54", "S 2.22, S 2.22"], "heights_over_the_clean_slab's_highest_atom_but_H_ang": [1.3, 0.2, 1.34, 1.37], "largest_move_of_a_slab_atom_but_H_ang": 0.27, "bader_charge_e": 1.51, "atoms'_Hirshfeld_moments_muB": [3.0, 2.9, 3.0, 2.9], "moment_of_the_cell_muB": 12.0, "highest_filled_and_lowest_empty_level_on_the_mesh_from_the_vacuum_eV": [-4.37, -4.05], "binding_within_the_cluster_lifted_off_and_frozen_eV": 6.78, "binding_of_that_frozen_cluster_to_the_slab_eV": 6.48, "distance_to_its_periodic_image_ang": 9.8, "atoms_from_its_middle_ang": ["Fe -0.70 -1.00 0.25", "Fe -1.47 0.85 -0.85", "Fe 0.50 1.10 0.29", "Fe 1.66 -0.96 0.32"], "nearest_slab_atoms_ang": ["S 2.22 0.65 -1.11", "S 0.57 -2.26 -1.12", "Mo -2.63 1.56 -2.93", "S -2.52 -2.10 -1.10", "S 0.52 3.26 -1.06", "S -4.05 0.61 -1.21", "S -2.56 3.25 -1.20", "Mo 0.50 1.47 -2.67", "S 3.76 -2.17 -1.08", "Mo -0.96 -1.23 -2.72", "Mo 2.17 -1.27 -2.67"]}, "heaped": {"shape": "three-dimensional", "raised_atoms": 1, "distances_between_neighbours_ang": [2.31, 2.32, 2.33, 2.36, 2.36, 2.45], "each_atom's_nearest_in_the_slab_ang": ["S 2.28, S 2.29", "S 2.29, S 2.29", "S 4.15", "S 2.28, S 2.29"], "heights_over_the_clean_slab's_highest_atom_but_H_ang": [0.67, 0.52, 2.59, 0.65], "largest_move_of_a_slab_atom_but_H_ang": 0.2, "bader_charge_e": 1.22, "atoms'_Hirshfeld_moments_muB": [2.9, 2.8, 3.4, 2.9], "moment_of_the_cell_muB": 14.0, "highest_filled_and_lowest_empty_level_on_the_mesh_from_the_vacuum_eV": [-4.32, -3.85], "binding_within_the_cluster_lifted_off_and_frozen_eV": 7.65, "binding_of_that_frozen_cluster_to_the_slab_eV": 5.95, "distance_to_its_periodic_image_ang": 10.4, "atoms_from_its_middle_ang": ["Fe 0.00 1.35 -0.44", "Fe 1.15 -0.66 -0.59", "Fe 0.01 -0.02 1.48", "Fe -1.16 -0.67 -0.46"], "nearest_slab_atoms_ang": ["S -3.24 0.01 -1.10", "S -1.63 2.81 -1.10", "S 1.64 -2.83 -1.12", "S 3.28 -0.01 -1.12", "S -1.58 -2.83 -1.12", "S 1.66 2.78 -1.12", "Mo 1.67 0.92 -2.71", "Mo 0.04 -1.91 -2.72", "Mo -1.61 0.93 -2.68", "Mo 3.21 -1.85 -2.71", "Mo -3.16 -1.85 -2.69", "Mo 0.02 3.66 -2.69"]}, "reacted": {"shape": "three-dimensional", "distances_between_neighbours_ang": [2.27, 2.31, 2.37, 2.44, 2.45], "each_atom's_nearest_in_the_slab_ang": ["S 2.19, S 2.19", "S 2.34, Mo 2.56", "Mo 2.55, Mo 2.70, S 2.76, Mo 2.80, S 2.89", "S 2.16, S 2.23"], "heights_over_the_clean_slab's_highest_atom_but_H_ang": [1.54, 0.46, 0.4, 1.1], "slab_bonds_parted": {"Mo–S": 3}, "largest_move_of_a_slab_atom_but_H_ang": 2.74, "bader_charge_e": 1.66, "atoms'_Hirshfeld_moments_muB": [2.8, 3.0, 2.8, 2.7], "moment_of_the_cell_muB": 10.0, "highest_filled_and_lowest_empty_level_on_the_mesh_from_the_vacuum_eV": [-5.14, -4.8], "distance_to_its_periodic_image_ang": 8.9, "atoms_from_its_middle_ang": ["Fe -0.04 1.08 0.67", "Fe -1.92 -0.03 -0.41", "Fe 1.89 0.09 -0.48", "Fe 0.07 -1.15 0.22"], "nearest_slab_atoms_ang": ["S 0.03 -3.02 -0.84", "S 0.06 2.64 -0.87", "S -1.26 -0.33 1.81", "Mo 3.26 0.76 -2.52", "Mo -3.16 0.74 -2.52", "Mo 0.04 0.74 -2.33", "S 3.18 2.50 -0.88", "S -4.65 -0.19 -0.88", "Mo -1.56 -1.99 -2.36", "Mo 1.62 -1.98 -2.34", "S -3.08 2.49 -0.87", "S 4.74 -0.18 -0.88", "S -3.13 -2.89 -0.82", "S 3.22 -2.89 -0.82"]}}, "states_in_HSE06+D3(BJ)": {"flat": {"moment_of_the_cell_muB": 12.0, "highest_filled_and_lowest_empty_level_on_the_mesh_from_the_vacuum_eV": [-4.6, -3.79]}, "heaped": {"moment_of_the_cell_muB": 14.0, "highest_filled_and_lowest_empty_level_on_the_mesh_from_the_vacuum_eV": [-4.48, -3.22]}, "clean slab": {"band_edges_from_the_vacuum_on_a_3x3_mesh_through_Gamma_eV": [-6.25, -4.62]}, "D3's_part_of_heaped_less_flat_which_can_jump_with_coordination_eV": 0.38}, "lone_adatom": {"binding_against_the_free_atom_eV": {"r²SCAN+rVV10": 3.76, "PBEsol": 4.22, "rev-vdW-DF2": 3.75, "HSE06+D3(BJ)": 3.6}, "in_r²SCAN+rVV10": {"each_atom's_nearest_in_the_slab_ang": ["Mo 2.56, Mo 2.56, Mo 2.67, S 2.88, S 2.89"], "heights_over_the_clean_slab's_highest_atom_but_H_ang": [0.2], "largest_move_of_a_slab_atom_but_H_ang": 0.17, "bader_charge_e": 0.49, "atoms'_Hirshfeld_moments_muB": [3.3], "moment_of_the_cell_muB": 4.0, "highest_filled_and_lowest_empty_level_on_the_mesh_from_the_vacuum_eV": [-4.87, -4.51]}}, "free_atom's_unpaired_electrons": {"r²SCAN+rVV10": 4.0, "PBEsol": 4.0, "rev-vdW-DF2": 4.0, "HSE06+D3(BJ)": 4.0, "r²SCAN+rVV10 in VASP": 4.0}, "bulk_metal_cohesive_energy_eV": {"r²SCAN+rVV10": 4.88, "PBEsol": 5.66, "rev-vdW-DF2": 5.03}, "clean_slab_in_r²SCAN+rVV10": {"band_edges_from_the_vacuum_on_a_3x3_mesh_through_Gamma_eV": [-6.02, -4.85]}, "other_runs": "Those of the lone adatom, the clean slab and the other references are in this pair's record of two atoms, and each smaller cluster's in its own.", "notes_on_the_results": {"doubts": ["With 3 and 4 Fe a reacted structure lies lower in r²SCAN+rVV10, so the intact ones that the energies use are only metastable.", "The program questioned the state or energy of the flat cluster in HSE06+D3(BJ) (dispersion_reference_change)."]}, "run_times": ["relaxations with a learned potential, and not DFT, 5 runs (51 atoms): 1 to 21 s each on one shared H100.", "search for a cluster's structures on the learned potential PET-MAD-S v1.6.0 (51 atoms): 309 s on 8 vCPUs (Intel Xeon).", "search for a cluster's structures on the learned potential PET-OMat-S v1.0.0 (51 atoms): 200 s on 8 vCPUs (Intel Xeon).", "r²SCAN+rVV10 points of a first look at a cluster, in our DFT code, 10 runs (51 atoms): 11 to 18 s each on one H100.", "r²SCAN+rVV10 points of a first look at a cluster (first steps chosen on PET-MAD-S v1.6.0, corrected to them), in our DFT code, 6 runs (51 atoms): 17 to 26 s each on one H100.", "r²SCAN+rVV10 points of a first look at a cluster (first steps chosen on PET-OMat-S v1.0.0, corrected to them), in our DFT code, 4 runs (51 atoms): 17 to 35 s each on one H100.", "r²SCAN+rVV10 points that relax a cluster, in our DFT code, 2 runs (51 atoms): 12 to 23 s each on one H100.", "r²SCAN+rVV10 points that relax a cluster (first steps chosen on PET-OMat-S v1.0.0, corrected to them), in our DFT code, 2 runs (51 atoms): 14 to 18 s each on one H100.", "r²SCAN+rVV10 points that relax a cluster (first steps chosen on PET-MAD-S v1.6.0, corrected to them), in our DFT code, 4 runs (51 atoms): 27 to 68 s each on one H100.", "r²SCAN+rVV10 points that relax a cluster, with the search for lower states, in our DFT code (51 atoms): 50 s on one H100.", "r²SCAN+rVV10 points that relax a cluster, with the search for lower states (first steps chosen on PET-MAD-S v1.6.0, corrected to them), in our DFT code, 2 runs (51 atoms): 45 to 120 s each on one H100.", "PBEsol points that relax a cluster, with the search for lower states, in our DFT code (51 atoms): 25 s on one H100.", "rev-vdW-DF2 points that relax a cluster, with the search for lower states, in our DFT code (51 atoms): 32 s on one H100.", "HSE06+D3(BJ) single point of a cluster on its slab, with the search for lower states, in our DFT code, 2 runs (51 atoms): 106 to 131 s each on one H100.", "r²SCAN+rVV10 single points of a cluster lifted off its slab, with the search for lower states, in our DFT code, 2 runs (4 atoms): 19 to 48 s each on one H100.", "PBEsol points that relax a cluster, with the search for lower states (first steps chosen on PET-MAD-S v1.6.0, corrected to them), in our DFT code (51 atoms): 58 s on one H100.", "rev-vdW-DF2 points that relax a cluster, with the search for lower states (first steps chosen on PET-MAD-S v1.6.0, corrected to them), in our DFT code (51 atoms): 42 s on one H100."]}